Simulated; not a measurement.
{"material": "P6₃mc ZnO(10-10) on Pna2₁ ZnGeN₂(100)", "family": "junctions of semiconductors and insulators", "design": {"substrate": "ZnGeN2", "film": "ZnO", "fit": 1}, "method": "One abrupt interface between two stoichiometric slabs in vacuum, at 0 K, with the film strained to the substrate. Indices are on the axes of each space group's standard setting. Each crystal was relaxed beforehand in r²SCAN+rVV10 in VASP. The learned potential PET-MAD ranked its faces and endings, and with D3 chose the arrangement, and but for magnetic metals and some other magnets set the film's thinning and inner displacements and each slab's far face, which DFT holds as they are. r²SCAN+rVV10 in our DFT code (PAW, 480 eV, dipole correction) relaxed up to 6 Å on each side of the interface, and the same atoms of each slab alone, for up to three pairs of endings. The values are those of the pair with the highest work of separation less the cost of its two cuts, which is the potential's less what the bare slabs gain in DFT. Band edges are those of the unstrained bulk crystals in HSE06, plus any spin–orbit shift from r²SCAN in VASP, lined up by the atoms' potentials in each slab's middle, and followed to the interface along any field there.", "check_against_measurements": {"summary": "The valence offsets were compared with published measurements on 103 pairs, whatever face was measured, and the conduction offsets on 40, many of them derived from measured gaps. They were 0.91 and 0.93 eV off (root mean square). Half of the valence offsets were within 0.38 eV, but 19 missed by over 1 eV, and the worst by 3.9 eV. Sorted afterwards, those with a face that is said to be made neutral by a partly filled plane, or with a warning of a field, did no better than predicting no change, and those with a gap of over 6 eV were about 1.2 eV off. The work and the dipole are unchecked. About a fifth of the library was added after this comparison: most of its magnets, ordered alloys and semimetals, every crystal of over 24 atoms, and those with Pr, Nd or a noble gas.", "properties": {"valence offset": {"bar": "missed, with a mean error in a change of 0.92 eV, against a bar of 0.35 and 1.76 for predicting no change", "least_change_taken_as_resolved": "0.95 eV"}, "conduction offset": {"bar": "missed, with a mean error in a change of 0.70 eV, against a bar of 0.35 and 1.42 for predicting no change", "least_change_taken_as_resolved": "0.95 eV"}}}, "warnings": ["Nothing tests how far the two crystals would react in time, or whether this interface could be grown. Other faces, endings or oxygen contents can give very different values."], "substrate": {"formula": "ZnGeN2", "space_group": "Pna2_1", "lattice_lengths_A": [5.439, 6.42, 5.182], "face": "(100)", "cells_in_the_ending": 1, "outer_planes_before_relaxing": "ZnGeN₂, ZnGeN₂ at 1.0 Å, ZnGeN₂ at 2.8 Å", "on_the_relaxed_bare_face": "each element's outermost atom lies at a depth of 0.0 Å for N, 0.3 Å for Zn and 0.5 Å for Ge", "hse06_gap_eV": 3.26, "r2scan_rvv10_gap_without_spin_orbit_coupling_eV": 2.27, "spin_orbit_coupling_included": true, "bare_ionisation_energy_eV": 6.77, "bare_electron_affinity_eV": 3.5}, "film": {"formula": "ZnO", "space_group": "P6_3mc", "lattice_lengths_A": [3.232, 3.232, 5.202], "face": "(10-10)", "cells_in_the_ending": 1, "outer_planes_before_relaxing": "ZnO, ZnO at 0.9 Å, ZnO at 2.8 Å", "on_the_relaxed_bare_face": "each element's outermost atom lies at a depth of 0.0 Å for O and 0.3 Å for Zn", "note": "The lattice lengths are the unstrained crystal's, and the bare levels the strained film's.", "hse06_gap_eV": 2.52, "r2scan_rvv10_gap_without_spin_orbit_coupling_eV": 1.19, "spin_orbit_coupling_included": true, "bare_ionisation_energy_eV": 7.11, "bare_electron_affinity_eV": 4.59}, "fit": "2 cells of ZnO(10-10) on 1 of ZnGeN₂(100), with [0001] along [001], in 33.3 Å² and 120 atoms; the film is strained by −0.4% and −0.7% in the plane and +0.7% along its normal", "values": {"valence_offset_eV": -0.83, "conduction_offset_eV": -1.57, "work_of_separation_J_per_m2": 3.17, "shortest_distance_across_A": 1.85, "interface_dipole_eV": -0.49, "alignment": "staggered (type II), with the lower conduction edge in ZnO and the higher valence edge in ZnGeN₂"}, "standard_errors": {}, "definitions": {"valence_offset_eV": "The film's valence edge less the substrate's.", "conduction_offset_eV": "The film's conduction edge less the substrate's.", "work_of_separation_J_per_m2": "The energy to part the interface into two relaxed slabs, with the film still strained.", "shortest_distance_across_A": "The shortest distance between an atom of the substrate and one of the film.", "interface_dipole_eV": "How far joining raises the film's levels against the substrate's, from where a common vacuum level puts them."}, "search": ["the learned potential PET-MAD, with D3's dispersion, relaxed 32 placings, and has a work of separation of 3.16 J/m² for this one", "ZnGeN₂ ends, before relaxing and in one cell of its face, in ZnGeN₂, ZnGeN₂ at 1.0 Å, ZnGeN₂ at 2.8 Å", "ZnO ends, before relaxing and in one cell of its face, in ZnO, ZnO at 0.9 Å, ZnO at 2.8 Å"], "other_endings": [], "bonding": "shortest distance across 1.85 Å (O–Ge, the film's atom first); contacts within 1.17 times their covalent radii and 0.7 Å of both atoms' shortest: O–Ge 3.0 per nm² at 1.85 Å, Zn–N 6.0 per nm² at 1.93–1.99 Å, O–Zn 3.0 per nm² at 2.01 Å", "structure": {"cell_A": [[5.182, 0.0, 0.0], [0.0, 6.42, 0.0], [0.0, 0.0, 53.76]], "symbols": "N Zn Ge N N Ge Zn N N Zn Ge N N Ge Zn N N Zn Ge N N Ge Zn N N Zn Ge N N Ge Zn N N Zn Ge N N Ge Zn N N Zn Ge N N Ge Zn N N Zn Ge N N Ge Zn N Zn O Zn O Zn O Zn O Zn O Zn O Zn O Zn O Zn O Zn O Zn O Zn O Zn O Zn O Zn O Zn O Zn O Zn O Zn O Zn O Zn O Zn O Zn O Zn O Zn O Zn O Zn O Zn O Zn O Zn O Zn O Zn O", "substrate_atoms": 56, "positions_from_the_learned_potential_A": [[0.56, 5.56, 6.99], [2.41, 5.64, 7.28], [2.47, 2.46, 7.48], [0.74, 2.5, 7.25], [3.35, 3.98, 7.83], [0.04, 4.11, 7.87], [0.0, 0.76, 7.89], [3.17, 0.9, 8.08], [0.54, 4.1, 9.72], [2.57, 4.03, 9.87], [2.58, 0.79, 9.9], [0.73, 0.71, 9.92], [3.34, 5.7, 10.63], [0.02, 5.6, 10.67], [0.01, 2.41, 10.71], [3.15, 2.32, 10.79], [0.56, 5.52, 12.46], [2.6, 5.62, 12.53], [2.59, 2.41, 12.57], [0.73, 2.5, 12.63], [3.32, 3.92, 13.35], [5.18, 4.01, 13.4], [0.0, 0.8, 13.44], [3.15, 0.9, 13.52], [0.56, 4.11, 15.18], [2.6, 4.01, 15.25], [2.59, 0.8, 15.29], [0.73, 0.71, 15.35], [3.32, 5.71, 16.07], [5.18, 5.62, 16.12], [0.0, 2.41, 16.16], [3.15, 2.31, 16.24], [0.56, 5.52, 17.89], [2.6, 5.62, 17.97], [2.59, 2.41, 18.01], [0.73, 2.5, 18.07], [3.32, 3.92, 18.79], [5.18, 4.01, 18.84], [0.0, 0.8, 18.88], [3.15, 0.9, 18.96], [0.56, 4.11, 20.61], [2.59, 4.01, 20.68], [2.6, 0.81, 20.73], [0.73, 0.7, 20.79], [3.32, 5.71, 21.48], [5.18, 5.61, 21.56], [5.18, 2.41, 21.58], [3.15, 2.33, 21.65], [0.56, 5.5, 23.34], [2.59, 5.63, 23.4], [2.6, 2.36, 23.44], [0.73, 2.49, 23.49], [3.31, 3.91, 24.23], [5.16, 3.99, 24.22], [5.12, 0.8, 24.29], [3.15, 0.87, 24.29], [4.92, 0.82, 46.44], [3.11, 0.82, 46.77], [2.51, 2.43, 45.94], [0.55, 2.43, 45.81], [5.09, 2.42, 43.91], [3.13, 2.42, 43.99], [2.53, 0.82, 43.05], [0.55, 0.82, 43.01], [5.1, 0.82, 41.16], [3.13, 0.82, 41.16], [2.51, 2.42, 40.21], [0.54, 2.42, 40.21], [5.1, 2.42, 38.35], [3.13, 2.42, 38.34], [2.51, 0.81, 37.39], [0.54, 0.82, 37.39], [5.1, 0.82, 35.53], [3.13, 0.82, 35.53], [2.51, 2.42, 34.57], [0.54, 2.42, 34.58], [5.1, 2.42, 32.71], [3.13, 2.42, 32.71], [2.51, 0.81, 31.76], [0.54, 0.82, 31.76], [5.1, 0.82, 29.9], [3.13, 0.81, 29.89], [2.5, 5.63, 28.96], [0.53, 5.62, 28.94], [5.08, 2.4, 27.09], [3.12, 2.45, 27.12], [2.53, 0.82, 26.12], [0.55, 0.81, 26.19], [4.92, 4.03, 46.44], [3.11, 4.03, 46.77], [2.51, 5.64, 45.94], [0.55, 5.64, 45.81], [5.09, 5.63, 43.91], [3.13, 5.63, 43.99], [2.53, 4.03, 43.05], [0.55, 4.03, 43.01], [5.1, 4.03, 41.16], [3.13, 4.03, 41.16], [2.51, 5.63, 40.21], [0.54, 5.63, 40.21], [5.1, 5.63, 38.35], [3.13, 5.63, 38.34], [2.51, 4.02, 37.39], [0.54, 4.03, 37.39], [5.1, 4.03, 35.53], [3.13, 4.03, 35.53], [2.51, 5.63, 34.57], [0.54, 5.63, 34.58], [5.1, 5.63, 32.71], [3.13, 5.63, 32.71], [2.51, 4.02, 31.76], [0.54, 4.03, 31.76], [5.09, 4.03, 29.91], [3.12, 4.03, 29.9], [2.5, 2.43, 28.97], [0.52, 2.44, 28.93], [5.08, 5.66, 27.1], [3.11, 5.61, 27.09], [2.59, 4.02, 26.1], [0.52, 4.06, 25.99]], "relaxed_positions_A": [[0.56, 5.56, 6.99], [2.41, 5.64, 7.28], [2.47, 2.46, 7.48], [0.74, 2.5, 7.25], [3.35, 3.98, 7.83], [0.04, 4.11, 7.87], [0.0, 0.76, 7.89], [3.17, 0.9, 8.08], [0.54, 4.1, 9.72], [2.57, 4.03, 9.87], [2.58, 0.79, 9.9], [0.73, 0.71, 9.92], [3.34, 5.7, 10.63], [0.02, 5.6, 10.67], [0.01, 2.41, 10.71], [3.15, 2.32, 10.79], [0.56, 5.52, 12.46], [2.6, 5.62, 12.53], [2.59, 2.41, 12.57], [0.73, 2.5, 12.63], [3.32, 3.92, 13.35], [5.18, 4.01, 13.4], [0.0, 0.8, 13.44], [3.15, 0.9, 13.52], [0.56, 4.11, 15.18], [2.6, 4.01, 15.25], [2.59, 0.8, 15.29], [0.73, 0.71, 15.35], [3.32, 5.71, 16.07], [5.18, 5.62, 16.12], [0.0, 2.41, 16.16], [3.15, 2.31, 16.24], [0.56, 5.52, 17.89], [2.6, 5.62, 17.97], [2.59, 2.41, 18.01], [0.73, 2.5, 18.07], [3.32, 3.92, 18.79], [5.18, 4.01, 18.84], [0.0, 0.8, 18.88], [3.15, 0.9, 18.96], [0.56, 4.11, 20.61], [2.59, 4.01, 20.68], [2.6, 0.81, 20.73], [0.74, 0.7, 20.79], [3.33, 5.71, 21.48], [5.18, 5.61, 21.56], [5.18, 2.4, 21.58], [3.15, 2.33, 21.65], [0.56, 5.5, 23.35], [2.59, 5.63, 23.4], [2.6, 2.36, 23.44], [0.73, 2.49, 23.5], [3.31, 3.9, 24.24], [5.16, 3.98, 24.23], [5.13, 0.79, 24.28], [3.16, 0.86, 24.3], [4.89, 0.83, 46.45], [3.08, 0.82, 46.78], [2.48, 2.43, 45.95], [0.52, 2.43, 45.82], [5.06, 2.43, 43.92], [3.1, 2.43, 44.0], [2.5, 0.82, 43.05], [0.53, 0.82, 43.02], [5.07, 0.82, 41.17], [3.1, 0.82, 41.17], [2.48, 2.42, 40.22], [0.51, 2.43, 40.22], [5.07, 2.42, 38.35], [3.1, 2.42, 38.35], [2.48, 0.82, 37.4], [0.51, 0.82, 37.4], [5.07, 0.82, 35.54], [3.1, 0.82, 35.54], [2.48, 2.42, 34.58], [0.51, 2.43, 34.59], [5.07, 2.42, 32.72], [3.1, 2.42, 32.72], [2.48, 0.82, 31.77], [0.51, 0.82, 31.77], [5.08, 0.82, 29.9], [3.11, 0.82, 29.91], [2.49, 5.63, 28.96], [0.51, 5.62, 28.95], [5.07, 2.4, 27.08], [3.11, 2.45, 27.14], [2.53, 0.83, 26.13], [0.55, 0.81, 26.21], [4.89, 4.04, 46.45], [3.08, 4.03, 46.78], [2.48, 5.64, 45.95], [0.52, 5.64, 45.82], [5.06, 5.64, 43.92], [3.1, 5.64, 44.0], [2.5, 4.03, 43.05], [0.53, 4.03, 43.02], [5.07, 4.03, 41.17], [3.1, 4.03, 41.17], [2.48, 5.63, 40.22], [0.51, 5.64, 40.22], [5.07, 5.63, 38.35], [3.1, 5.63, 38.35], [2.48, 4.03, 37.4], [0.51, 4.03, 37.4], [5.07, 4.03, 35.54], [3.1, 4.03, 35.54], [2.48, 5.63, 34.58], [0.51, 5.64, 34.59], [5.07, 5.63, 32.72], [3.1, 5.63, 32.72], [2.48, 4.03, 31.77], [0.51, 4.03, 31.77], [5.07, 4.03, 29.91], [3.1, 4.03, 29.92], [2.48, 2.43, 28.98], [0.51, 2.44, 28.94], [5.07, 5.66, 27.1], [3.11, 5.61, 27.11], [2.58, 4.02, 26.09], [0.52, 4.06, 25.99]], "largest_force_eV_per_A": 0.037}, "run_times": ["structure search with the learned potential PET-MAD and D3 (120 atoms): 243 s on 16 vCPUs (AMD EPYC).", "r²SCAN+rVV10 potentials and edges of a bulk crystal in our DFT code, 2 runs (4 to 16 atoms): 4 to 10 s each on 16 vCPUs (AMD EPYC).", "HSE06 band edges of a bulk crystal in our DFT code, 2 runs (4 to 16 atoms): 13 to 16 s each on 16 vCPUs (AMD EPYC, Intel Xeon).", "r²SCAN+rVV10 relaxation of a slab in our DFT code, 3 runs (56 to 120 atoms): 34 to 414 s each on 16 vCPUs (AMD EPYC).", "r²SCAN+rVV10 single point of a slab in our DFT code, 3 runs (56 to 120 atoms): 21 to 172 s each on 16 vCPUs (AMD EPYC, Intel Xeon)."]}